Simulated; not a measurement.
{"formula": "LaNiIrGe2", "space_group": "P4/nmm", "property": "plasma frequency and Fermi velocity", "method": {"name": "r²SCAN", "program": "The DFT code and BoltzTraP2 26.3.1", "known_error": "In our tests on 28 metals, its plasma frequencies missed the measured ones by 13% in the median and were mostly too high, most of all in the magnets Fe and FeSn, at 1.7 and 2.6 times the measured."}, "notes": ["BoltzTraP2 interpolated the bands from 288 irreducible k-points. The sums over the Fermi surface are at 300 K, without spin–orbit coupling. The plasma frequency is Drude's, unscreened. All electrons are taken to have one mean free path λ, which isn't calculated. Correlations that make electrons heavier are left out."], "values": {"plasma_frequency_eV": 3.76, "rms_fermi_velocity_1e5_m_per_s": 5.09, "resistivity_times_mean_free_path_1e-16_ohm_m2": 18.2, "lowest_plasma_frequency_eV": 2.11, "highest_plasma_frequency_eV": 4.36, "resistivity_times_mean_free_path_along_best_axis_1e-16_ohm_m2": 13.5, "resistivity_times_mean_free_path_along_worst_axis_1e-16_ohm_m2": 57.9}, "structure": {"origin_choice": 2, "cell": {"a": 4.21, "c": 9.97}, "sites": [["La", "2c", 0.25, 0.25, 0.26], ["Ni", "2c", 0.25, 0.25, 0.6204], ["Ir", "2a", 0.75, 0.25, 0], ["Ge", "2b", 0.75, 0.25, 0.5], ["Ge", "2c", 0.25, 0.25, 0.8642]], "relaxed_in": "r²SCAN", "starting_structure": "a guess, made by putting other elements into another crystal's structure, and relaxing or resizing it with learned potentials"}, "ground_state": {"method": "r²SCAN", "program": "dft", "energy_above_hull_meV_per_atom": 0, "magnetic_order": "none"}, "notes_on_the_results": {"notes": ["The plasma frequency is 4.36 eV in the ab plane and 2.11 along c, with a root mean square of 3.76. On their own k-mesh, these sums have 0.37 states per eV and atom at the Fermi level.", "The resistivity times λ is 13.5 × 10⁻¹⁶ Ω m² in the ab plane and 57.9 along c, with a harmonic mean of 18.2."]}, "run_times": {"this_property": ["r²SCAN single point with band energies (10 atoms, 256 k-points, bands at 50 k-points): 19 s on 4 vCPUs (AMD EPYC).", "r²SCAN single point with band energies, 4 runs (10 atoms, 256 k-points): from 11 s (bands at 126 k-points) to 21 s (bands at 320 k-points) on 16 vCPUs (AMD EPYC), summing to 65 s.", "BoltzTraP2, band interpolation and Boltzmann transport, 3 runs (10 atoms, 5 bands): from 3 s (50 irreducible k-points) to 3 s (288 irreducible k-points) on 4 vCPUs (AMD EPYC), summing to 9 s.", "Together these used 19 vCPU-minutes."]}}